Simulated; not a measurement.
{"material": "P6₃/mmc K₃Bi(0001) on R-3 La₄Ti₃O₁₂(01-12)", "family": "junctions of semiconductors and insulators", "design": {"substrate": "La4Ti3O12", "film": "K3Bi", "fit": 1}, "method": "One abrupt interface between two stoichiometric slabs in vacuum, at 0 K, with the film strained to the substrate. Indices are on the axes of each space group's standard setting. Each crystal was relaxed beforehand in r²SCAN+rVV10 in VASP. The learned potential PET-MAD ranked its faces and endings, and with D3 chose the arrangement, and but for magnetic metals and some other magnets set the film's thinning and inner displacements and each slab's far face, which DFT holds as they are. r²SCAN+rVV10 in our DFT code (PAW, 480 eV, dipole correction) relaxed up to 6 Å on each side of the interface, and the same atoms of each slab alone, for up to three pairs of endings. The values are those of the pair with the highest work of separation less the cost of its two cuts, which is the potential's less what the bare slabs gain in DFT. Band edges are those of the unstrained bulk crystals in HSE06, plus any spin–orbit shift, lined up by the atoms' potentials in each slab's middle, and followed to the interface along any field there. The spin–orbit shifts of K₃Bi are HSE06's own, on that build. They're how far the whole zone's edges move, against the mean potential, when the coupling is turned on. The spin–orbit shifts of La₄Ti₃O₁₂ are from r²SCAN in VASP.", "check_against_measurements": {"summary": "The valence offsets were compared with published measurements on 103 pairs, whatever face was measured, and the conduction offsets on 40, many of them derived from measured gaps. They were 0.91 and 0.93 eV off (root mean square). Half of the valence offsets were within 0.38 eV, but 19 missed by over 1 eV, and the worst by 3.9 eV. Sorted afterwards, those with a face that is said to be made neutral by a partly filled plane, or with a warning of a field, did no better than predicting no change, and those with a gap of over 6 eV were about 1.2 eV off. The work and the dipole are unchecked. About a fifth of the library was added after this comparison: most of its magnets, ordered alloys and semimetals, every crystal of over 24 atoms, and those with Pr, Nd or a noble gas.", "properties": {"valence offset": {"bar": "missed, with a mean error in a change of 0.92 eV, against a bar of 0.35 and 1.76 for predicting no change", "least_change_taken_as_resolved": "0.95 eV"}, "conduction offset": {"bar": "missed, with a mean error in a change of 0.70 eV, against a bar of 0.35 and 1.42 for predicting no change", "least_change_taken_as_resolved": "0.95 eV"}}}, "known_limit": "Our DFT code often warns that a k-mesh, which is shifted off Γ, lacks the crystal's symmetry. For 107 bulk crystals with that warning, the HSE06 gaps were within 0.1 eV of VASP's. Its effect on the slabs is untested.", "warnings": ["Nothing tests how far the two crystals would react in time, or whether this interface could be grown. Other faces, endings or oxygen contents can give very different values."], "caution": "Some of these results are doubtful; see the notes after them.", "substrate": {"formula": "La4Ti3O12", "space_group": "R-3", "lattice_lengths_A": [5.55, 5.55, 26.082], "face": "(01-12)", "cells_in_the_ending": 1, "outer_planes_before_relaxing": "LaO, LaO at 0.6 Å, O₂ at 0.9 Å, TiO at 1.3 Å", "on_the_relaxed_bare_face": "each element's outermost atom lies at a depth of 0.0 Å for O, 0.2 Å for La and 1.1 Å for Ti", "hse06_gap_eV": 4.5, "r2scan_rvv10_gap_without_spin_orbit_coupling_eV": 3.38, "spin_orbit_coupling_included": true, "bare_ionisation_energy_eV": 5.39, "bare_electron_affinity_eV": 0.89}, "film": {"formula": "K3Bi", "space_group": "P6_3/mmc", "lattice_lengths_A": [6.129, 6.129, 10.856], "face": "(0001)", "cells_in_the_ending": 1, "outer_planes_before_relaxing": "K, KBi at 1.8 Å", "on_the_relaxed_bare_face": "each element's outermost atom lies at a depth of 0.0 Å for K and 1.9 Å for Bi", "note": "The lattice lengths are the unstrained crystal's, and the bare levels the strained film's.", "hse06_gap_eV": 0.06, "r2scan_rvv10_gap_without_spin_orbit_coupling_eV": 0.44, "spin_orbit_coupling_included": true, "bare_ionisation_energy_eV": 2.24, "bare_electron_affinity_eV": 2.18}, "fit": "3 cells of K₃Bi(0001) on 2 of La₄Ti₃O₁₂(01-12), with [1-100] along [20-2-1], in 102.8 Å² and 212 atoms; the film is strained by +4.6% and +0.8% in the plane and −0.7% along its normal", "values": {"valence_offset_eV": 3.18, "conduction_offset_eV": -1.25, "work_of_separation_J_per_m2": 0.81, "shortest_distance_across_A": 2.54, "interface_dipole_eV": 0.03, "alignment": "straddling (type I), with the lower conduction edge in K₃Bi and the higher valence edge in K₃Bi"}, "standard_errors": {}, "definitions": {"valence_offset_eV": "The film's valence edge less the substrate's.", "conduction_offset_eV": "The film's conduction edge less the substrate's.", "work_of_separation_J_per_m2": "The energy to part the interface into two relaxed slabs, with the film still strained.", "shortest_distance_across_A": "The shortest distance between an atom of the substrate and one of the film.", "interface_dipole_eV": "How far joining raises the film's levels against the substrate's, from where a common vacuum level puts them."}, "search": ["the learned potential PET-MAD, with D3's dispersion, relaxed 32 placings, and has a work of separation of 0.78 J/m² for this one", "La₄Ti₃O₁₂ ends, before relaxing and in one cell of its face, in LaO, LaO at 0.6 Å, O₂ at 0.9 Å, TiO at 1.3 Å", "K₃Bi ends, before relaxing and in one cell of its face, in K, KBi at 1.8 Å"], "other_endings": [], "bonding": "shortest distance across 2.54 Å (K–O, the film's atom first); contacts within 1.17 times their covalent radii and 0.7 Å of both atoms' shortest: K–O 11.7 per nm² at 2.54–3.07 Å, Bi–La 1.9 per nm² at 3.45–3.74 Å, K–La 1.0 per nm² at 4.06 Å", "structure": {"cell_A": [[5.55, 9.266, 0.0], [-5.55, 9.266, 0.0], [0.0, 0.0, 57.6]], "symbols": "La O O La O O Ti O O Ti O O Ti O O La O O La La O O La O O Ti O O Ti O O Ti O O La O O La La O O La O O Ti O O Ti O O Ti O O La O O La La O O La O O Ti O O Ti O O Ti O O La O O La La O O La O O Ti O O Ti O O Ti O O La O O La La O O La O O Ti O O Ti O O Ti O O La O O La La O O La O O Ti O O Ti O O Ti O O La O O La La O O La O O Ti O O Ti O O Ti O O La O O La K K Bi K K K Bi K K K Bi K K K Bi K K K Bi K K K Bi K K K Bi K K K Bi K K K Bi K K K Bi K K K Bi K K K Bi K K K Bi K K K Bi K K K Bi K", "substrate_atoms": 152, "positions_from_the_learned_potential_A": [[-0.22, 14.12, 7.15], [2.96, 5.26, 6.98], [-4.19, 9.63, 7.39], [2.85, 7.78, 7.58], [-0.25, 16.37, 7.54], [-1.47, 9.77, 7.82], [0.1, 10.66, 8.04], [1.33, 3.07, 7.89], [-1.3, 12.42, 8.42], [-2.91, 13.52, 8.58], [1.12, 5.41, 9.05], [-1.52, 14.9, 9.41], [0.01, 7.05, 9.41], [1.63, 7.98, 9.57], [0.39, 1.33, 9.84], [-2.73, 10.33, 9.87], [4.3, 8.24, 10.1], [-3.09, 12.95, 10.5], [-0.03, 3.7, 10.61], [2.78, 6.51, 11.28], [0.31, 6.5, 11.38], [-1.53, 11.25, 11.77], [0.0, 9.22, 11.99], [2.41, 8.93, 12.06], [1.17, 2.22, 12.33], [-2.77, 12.42, 12.52], [-1.23, 13.82, 12.56], [1.55, 4.75, 13.08], [0.0, 5.94, 13.2], [4.0, 7.14, 13.32], [1.23, 7.33, 13.84], [2.77, 8.73, 13.88], [-1.17, 9.67, 14.07], [-2.41, 12.22, 14.34], [0.0, 2.66, 14.41], [-4.01, 9.89, 14.66], [-0.32, 14.75, 15.07], [2.77, 5.37, 15.11], [-0.0, 17.44, 15.79], [3.1, 8.06, 15.83], [1.24, 3.66, 16.24], [-2.77, 10.89, 16.5], [-0.37, 10.59, 16.57], [-1.6, 13.14, 16.84], [-0.0, 14.08, 17.03], [1.55, 6.22, 17.07], [-1.23, 15.68, 17.59], [2.77, 7.6, 17.71], [1.23, 8.8, 17.82], [4.0, 8.99, 18.35], [0.0, 1.13, 18.39], [-3.95, 11.33, 18.58], [0.33, 4.61, 18.86], [-2.8, 13.6, 18.9], [-1.26, 11.57, 19.13], [2.49, 7.02, 19.51], [-0.01, 7.03, 19.58], [-2.77, 9.82, 20.29], [0.33, 0.58, 20.43], [-1.54, 14.56, 20.9], [-0.09, 3.27, 21.04], [-3.2, 12.15, 21.06], [1.14, 5.58, 21.28], [2.72, 6.54, 21.46], [4.36, 7.87, 21.52], [1.69, 8.2, 21.77], [-5.44, 9.21, 22.32], [-1.47, 10.34, 22.56], [-4.09, 10.42, 23.16], [-2.95, 12.08, 22.85], [-1.36, 12.93, 23.13], [2.87, 6.48, 23.34], [-0.36, 15.0, 23.34], [1.32, 3.89, 23.41], [-0.25, 17.51, 23.93], [2.86, 8.78, 23.84], [-0.22, 4.86, 7.15], [-2.58, 5.26, 6.98], [1.36, 9.63, 7.39], [-2.7, 7.78, 7.58], [-0.25, 7.11, 7.54], [4.08, 9.77, 7.82], [0.1, 1.4, 8.04], [1.33, 12.34, 7.89], [-1.3, 3.15, 8.42], [2.64, 13.52, 8.58], [1.12, 14.67, 9.05], [-1.52, 5.64, 9.41], [0.01, 16.32, 9.41], [-3.92, 7.98, 9.57], [0.39, 10.6, 9.84], [2.82, 10.33, 9.87], [-1.25, 8.24, 10.1], [2.46, 12.95, 10.5], [-0.03, 12.97, 10.61], [-2.77, 6.51, 11.28], [0.31, 15.77, 11.38], [4.02, 11.25, 11.77], [0.0, 18.49, 11.99], [-3.14, 8.93, 12.06], [1.17, 11.48, 12.33], [2.77, 12.42, 12.52], [-1.23, 4.56, 12.56], [1.55, 14.01, 13.08], [0.0, 15.21, 13.2], [-1.55, 7.14, 13.32], [-4.32, 7.33, 13.84], [-2.77, 8.73, 13.88], [4.38, 9.67, 14.07], [3.14, 12.22, 14.34], [0.0, 11.93, 14.41], [1.54, 9.89, 14.66], [-0.32, 5.48, 15.07], [-2.77, 5.37, 15.11], [-0.0, 8.17, 15.79], [-2.45, 8.06, 15.83], [1.24, 12.92, 16.24], [2.77, 10.89, 16.5], [-0.37, 1.32, 16.57], [-1.6, 3.88, 16.84], [-0.0, 4.82, 17.03], [1.55, 15.48, 17.07], [-1.23, 6.41, 17.59], [-2.77, 7.6, 17.71], [-4.32, 8.8, 17.82], [-1.55, 8.99, 18.35], [0.0, 10.39, 18.39], [1.6, 11.33, 18.58], [0.35, 13.89, 18.87], [2.77, 13.62, 18.88], [-1.24, 2.3, 19.15], [-3.07, 7.05, 19.56], [-0.0, 16.29, 19.61], [2.8, 9.88, 20.28], [0.29, 9.91, 20.39], [-1.54, 5.3, 20.85], [-0.05, 12.5, 20.98], [2.4, 12.25, 21.07], [1.12, 14.83, 21.4], [-2.84, 6.47, 21.55], [-1.14, 7.86, 21.53], [-3.83, 8.15, 21.91], [0.08, 9.25, 22.24], [4.11, 10.4, 22.54], [1.44, 10.51, 22.99], [2.61, 12.15, 22.88], [-1.39, 3.77, 23.26], [-2.44, 6.42, 23.39], [-0.05, 5.91, 23.26], [1.34, 13.17, 23.61], [-0.01, 8.3, 23.91], [-2.53, 8.63, 23.94], [-0.29, 10.62, 50.62], [1.61, 13.7, 48.8], [3.47, 10.62, 48.89], [-0.26, 10.61, 47.0], [3.42, 10.62, 45.23], [1.56, 13.7, 43.42], [-0.31, 10.62, 43.42], [3.42, 10.62, 41.61], [-0.28, 10.62, 39.84], [1.59, 13.7, 38.03], [3.46, 10.62, 38.03], [-0.27, 10.62, 36.22], [3.42, 10.62, 34.45], [1.56, 13.7, 32.64], [-0.31, 10.62, 32.64], [3.42, 10.62, 30.83], [0.01, 10.9, 28.8], [2.48, 14.0, 25.78], [3.26, 10.54, 27.25], [-0.11, 11.4, 25.0], [-0.29, 4.44, 50.62], [1.61, 7.53, 48.8], [-2.08, 13.71, 48.89], [-0.26, 4.44, 47.0], [-2.13, 13.7, 45.23], [1.56, 7.53, 43.42], [-0.31, 4.44, 43.42], [-2.13, 13.7, 41.61], [-0.28, 4.44, 39.84], [1.59, 7.53, 38.03], [-2.09, 13.7, 38.03], [-0.27, 4.44, 36.22], [-2.13, 13.7, 34.45], [1.56, 7.53, 32.64], [-0.31, 4.44, 32.64], [-2.13, 13.7, 30.83], [-0.81, 4.5, 28.83], [1.44, 7.41, 27.34], [-1.74, 13.89, 27.17], [-0.01, 2.34, 24.93], [-0.29, 16.8, 50.62], [-3.94, 10.62, 48.8], [-2.08, 7.53, 48.89], [-0.26, 16.79, 47.0], [-2.13, 7.53, 45.23], [-3.99, 10.62, 43.42], [-0.31, 16.79, 43.42], [-2.13, 7.53, 41.61], [-0.28, 16.79, 39.84], [-3.96, 10.61, 38.03], [-2.09, 7.53, 38.03], [-0.27, 16.79, 36.22], [-2.13, 7.53, 34.45], [-3.99, 10.62, 32.64], [-0.31, 16.79, 32.64], [-2.13, 7.53, 30.83], [0.06, 16.2, 29.29], [-3.71, 10.97, 28.06], [-2.17, 7.87, 27.33], [-0.12, 17.19, 26.43]], "relaxed_positions_A": [[-0.22, 14.12, 7.15], [2.96, 5.26, 6.98], [-4.19, 9.63, 7.39], [2.85, 7.78, 7.58], [-0.25, 16.37, 7.54], [-1.47, 9.77, 7.82], [0.1, 10.66, 8.04], [1.33, 3.07, 7.89], [-1.3, 12.42, 8.42], [-2.91, 13.52, 8.58], [1.12, 5.41, 9.05], [-1.52, 14.9, 9.41], [0.01, 7.05, 9.41], [1.63, 7.98, 9.57], [0.39, 1.33, 9.84], [-2.73, 10.33, 9.87], [4.3, 8.24, 10.1], [-3.09, 12.95, 10.5], [-0.03, 3.7, 10.61], [2.78, 6.51, 11.28], [0.31, 6.5, 11.38], [-1.53, 11.25, 11.77], [0.0, 9.22, 11.99], [2.41, 8.93, 12.06], [1.17, 2.22, 12.33], [-2.77, 12.42, 12.52], [-1.23, 13.82, 12.56], [1.55, 4.75, 13.08], [0.0, 5.94, 13.2], [4.0, 7.14, 13.32], [1.23, 7.33, 13.84], [2.77, 8.73, 13.88], [-1.17, 9.67, 14.07], [-2.41, 12.22, 14.34], [0.0, 2.66, 14.41], [-4.01, 9.89, 14.66], [-0.32, 14.75, 15.07], [2.77, 5.37, 15.11], [0.0, 17.44, 15.79], [3.1, 8.06, 15.83], [1.24, 3.66, 16.24], [-2.77, 10.89, 16.5], [-0.37, 10.59, 16.57], [-1.6, 13.14, 16.84], [0.0, 14.08, 17.03], [1.55, 6.22, 17.07], [-1.23, 15.68, 17.59], [2.77, 7.6, 17.71], [1.23, 8.8, 17.82], [4.0, 8.99, 18.35], [0.0, 1.13, 18.39], [-3.95, 11.33, 18.58], [0.34, 4.61, 18.84], [-2.8, 13.59, 18.91], [-1.25, 11.56, 19.14], [2.48, 7.05, 19.51], [-0.02, 7.04, 19.61], [-2.78, 9.79, 20.3], [0.31, 0.54, 20.43], [-1.55, 14.56, 20.84], [-0.1, 3.25, 21.07], [-3.2, 12.16, 21.04], [1.14, 5.57, 21.28], [2.73, 6.53, 21.46], [4.35, 7.86, 21.53], [1.67, 8.18, 21.78], [-5.46, 9.2, 22.34], [-1.47, 10.37, 22.53], [-4.1, 10.41, 23.11], [-2.92, 12.06, 22.83], [-1.33, 12.95, 23.08], [2.86, 6.46, 23.33], [-0.34, 15.03, 23.35], [1.35, 3.86, 23.4], [-0.27, 17.53, 23.96], [2.8, 8.77, 23.88], [-0.22, 4.86, 7.15], [-2.58, 5.26, 6.98], [1.36, 9.63, 7.39], [-2.7, 7.78, 7.58], [-0.25, 7.11, 7.54], [4.08, 9.77, 7.82], [0.1, 1.4, 8.04], [1.33, 12.34, 7.89], [-1.3, 3.15, 8.42], [2.64, 13.52, 8.58], [1.12, 14.67, 9.05], [-1.52, 5.64, 9.41], [0.01, 16.32, 9.41], [-3.92, 7.98, 9.57], [0.39, 10.6, 9.84], [2.82, 10.33, 9.87], [-1.25, 8.24, 10.1], [2.46, 12.95, 10.5], [-0.03, 12.97, 10.61], [-2.77, 6.51, 11.28], [0.31, 15.77, 11.38], [4.02, 11.25, 11.77], [0.0, 18.49, 11.99], [-3.14, 8.93, 12.06], [1.17, 11.48, 12.33], [2.77, 12.42, 12.52], [-1.23, 4.56, 12.56], [1.55, 14.01, 13.08], [0.0, 15.21, 13.2], [-1.55, 7.14, 13.32], [-4.32, 7.33, 13.84], [-2.77, 8.73, 13.88], [4.38, 9.67, 14.07], [3.14, 12.22, 14.34], [0.0, 11.93, 14.41], [1.54, 9.89, 14.66], [-0.32, 5.48, 15.07], [-2.77, 5.37, 15.11], [0.0, 8.17, 15.79], [-2.45, 8.06, 15.83], [1.24, 12.92, 16.24], [2.77, 10.89, 16.5], [-0.37, 1.32, 16.57], [-1.6, 3.88, 16.84], [0.0, 4.82, 17.03], [1.55, 15.48, 17.07], [-1.23, 6.41, 17.59], [-2.77, 7.6, 17.71], [-4.32, 8.8, 17.82], [-1.55, 8.99, 18.35], [0.0, 10.39, 18.39], [1.6, 11.33, 18.58], [0.36, 13.89, 18.85], [2.78, 13.61, 18.9], [-1.24, 2.29, 19.16], [-3.08, 7.06, 19.55], [0.0, 16.29, 19.62], [2.8, 9.85, 20.3], [0.29, 9.86, 20.37], [-1.55, 5.3, 20.82], [-0.03, 12.49, 21.0], [2.42, 12.25, 21.08], [1.13, 14.82, 21.4], [-2.82, 6.45, 21.56], [-1.18, 7.88, 21.54], [-3.87, 8.11, 21.93], [0.07, 9.25, 22.24], [4.1, 10.4, 22.53], [1.41, 10.51, 22.93], [2.64, 12.14, 22.9], [-1.36, 3.78, 23.24], [-2.42, 6.4, 23.4], [0.04, 5.9, 23.31], [1.37, 13.16, 23.61], [0.0, 8.31, 23.91], [-2.54, 8.62, 23.94], [-0.34, 10.66, 50.54], [1.56, 13.74, 48.72], [3.42, 10.66, 48.81], [-0.31, 10.65, 46.92], [3.37, 10.65, 45.15], [1.51, 13.74, 43.34], [-0.36, 10.66, 43.34], [3.37, 10.65, 41.53], [-0.33, 10.66, 39.75], [1.54, 13.74, 37.95], [3.41, 10.65, 37.95], [-0.32, 10.65, 36.14], [3.37, 10.65, 34.36], [1.51, 13.74, 32.56], [-0.36, 10.66, 32.56], [3.37, 10.65, 30.75], [-0.12, 11.0, 28.74], [2.61, 14.08, 25.67], [3.08, 10.69, 27.08], [-0.09, 11.44, 25.01], [-0.34, 4.48, 50.54], [1.56, 7.57, 48.72], [-2.13, 13.75, 48.81], [-0.31, 4.48, 46.92], [-2.18, 13.74, 45.15], [1.51, 7.57, 43.34], [-0.36, 4.48, 43.34], [-2.18, 13.74, 41.53], [-0.33, 4.48, 39.75], [1.54, 7.57, 37.95], [-2.14, 13.74, 37.95], [-0.32, 4.48, 36.14], [-2.18, 13.74, 34.36], [1.51, 7.57, 32.56], [-0.36, 4.48, 32.56], [-2.18, 13.74, 30.75], [-0.84, 4.55, 28.78], [1.29, 7.55, 27.45], [-1.99, 13.98, 27.07], [0.02, 2.31, 24.91], [-0.34, 16.84, 50.54], [-3.99, 10.66, 48.72], [-2.13, 7.57, 48.81], [-0.31, 16.83, 46.92], [-2.18, 7.57, 45.15], [-4.04, 10.66, 43.34], [-0.36, 16.83, 43.34], [-2.18, 7.57, 41.53], [-0.33, 16.83, 39.75], [-4.01, 10.65, 37.95], [-2.14, 7.57, 37.95], [-0.32, 16.83, 36.14], [-2.18, 7.57, 34.36], [-4.04, 10.66, 32.56], [-0.36, 16.83, 32.56], [-2.18, 7.57, 30.75], [0.25, 15.84, 29.23], [-3.85, 11.02, 28.04], [-2.31, 7.92, 27.31], [-0.28, 17.27, 26.52]], "largest_force_eV_per_A": 0.079}, "notes_on_the_results": {"warnings": ["Spin–orbit coupling may close or invert K₃Bi's gap, so its edges may be out by a few tenths of an eV.", "The joined cell has rearranged, moving an atom of K in K₃Bi by 2.2 Å, and another search could end elsewhere.", "The comparison with measurements had no search of the whole zone, and took every spin–orbit shift from r²SCAN, so it doesn't test how the edges of K₃Bi are found here."]}, "run_times": ["structure search with the learned potential PET-MAD and D3 (212 atoms): 360 s on 16 vCPUs (Intel Xeon).", "r²SCAN+rVV10 potentials and edges of a bulk crystal in our DFT code, 2 runs (8 to 19 atoms): 8 s each on 16 vCPUs (AMD EPYC).", "HSE06 band edges of a bulk crystal in our DFT code (19 atoms): 15 s on 60 vCPUs (AMD EPYC).", "HSE06 band edges of a bulk crystal in our DFT code (8 atoms): 17 s on 16 vCPUs (AMD EPYC).", "r²SCAN+rVV10 relaxation of a slab in our DFT code, 3 runs (60 to 212 atoms): 132 to 2,537 s each on 16 vCPUs (Intel Xeon).", "r²SCAN+rVV10 single point of a slab in our DFT code, 3 runs (60 to 212 atoms): 40 to 631 s each on 16 vCPUs (Intel Xeon).", "HSE06 band edges of La₄Ti₃O₁₂, at listed points and over the zone, in our DFT code (19 atoms): 30 s on 16 vCPUs (Intel Xeon).", "HSE06 band edges of K₃Bi, at listed points and over the zone, in our DFT code (8 atoms): 13 s on 16 vCPUs (Intel Xeon).", "HSE06 band edges of K₃Bi over the zone, without and with spin–orbit coupling, each started from r²SCAN, in our DFT code (8 atoms): 55 s on 16 vCPUs (Intel Xeon)."]}